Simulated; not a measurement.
{"formula": "Sr3Ga2Ge4", "space_group": "C2/m", "property": "plasma frequency and Fermi velocity", "method": {"name": "r²SCAN", "program": "The DFT code and BoltzTraP2 26.3.1", "known_error": "In our tests on 28 metals, its plasma frequencies missed the measured ones by 13% in the median and were mostly too high, most of all in the magnets Fe and FeSn, at 1.7 and 2.6 times the measured."}, "notes": ["BoltzTraP2 interpolated the bands from 6528 irreducible k-points. The sums over the Fermi surface are at 300 K, without spin–orbit coupling. The plasma frequency is Drude's, unscreened. All electrons are taken to have one mean free path λ, which isn't calculated. Correlations that make electrons heavier are left out."], "caution": "Some of these results are doubtful; see the notes after them.", "values": {"plasma_frequency_eV": 1.1, "rms_fermi_velocity_1e5_m_per_s": 4.04, "resistivity_times_mean_free_path_1e-16_ohm_m2": 181, "lowest_plasma_frequency_eV": 0.68, "highest_plasma_frequency_eV": 1.43, "resistivity_times_mean_free_path_along_best_axis_1e-16_ohm_m2": 119, "resistivity_times_mean_free_path_along_worst_axis_1e-16_ohm_m2": 360}, "structure": {"cell": {"a": 12.544, "b": 4.179, "c": 8.965, "beta": 109.71}, "sites": [["Sr", "2a", 0, 0, 0], ["Sr", "4i", 0.39, 0, 0.3161], ["Ga", "4i", 0.2971, 0, 0.6595], ["Ge", "4i", 0.1075, 0, 0.3908], ["Ge", "4i", 0.2911, 0, 0.9503]], "relaxed_in": "r²SCAN", "starting_structure": "a guess, made by putting other elements into another crystal's structure, and relaxing or resizing it with learned potentials"}, "ground_state": {"method": "r²SCAN", "program": "dft", "energy_above_hull_meV_per_atom": 37, "magnetic_order": "none"}, "notes_on_the_results": {"notes": ["The plasma frequency is 1.43 eV at 19° from [10−1], 1.07 along b and 0.68 along [101], with a root mean square of 1.10. On their own k-mesh, these sums have 0.070 states per eV and atom at the Fermi level.", "The resistivity times λ is 119 × 10⁻¹⁶ Ω m² at 19° from [10−1], 183 along b and 360 along [101], with a harmonic mean of 181.", "In this method it has few carriers, whose number rests on a slight overlap of the bands, so these figures are only rough."]}, "run_times": {"this_property": ["r²SCAN single point with band energies, 11 runs (9 atoms, 225 k-points): from 11 s (bands at 111 k-points) to 61 s (bands at 2,176 k-points) on 16 vCPUs (AMD EPYC), summing to 5.3 min.", "BoltzTraP2, band interpolation and Boltzmann transport, 4 runs (9 atoms, 5 bands): from 3 s (111 irreducible k-points) to 17 s (2,018 irreducible k-points) on 4 vCPUs (AMD EPYC), summing to 28 s.", "BoltzTraP2, band interpolation and Boltzmann transport (9 atoms, 5 bands, 6,528 irreducible k-points): 1.7 min on 32 vCPUs (AMD EPYC).", "Together these used 2.4 vCPU-hours."]}}